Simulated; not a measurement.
{"material": "C2/m Pt₃Si(10-1) on Pbca ZnAs(010)", "family": "metals on semiconductors and insulators", "design": {"substrate": "ZnAs", "film": "Pt3Si", "fit": 1}, "method": "One abrupt interface between two stoichiometric slabs in vacuum, at 0 K, with the film strained to the substrate. Indices are on the axes of each space group's standard setting. Each crystal was relaxed beforehand in r²SCAN+rVV10 in VASP. The learned potential PET-MAD ranked its faces and endings, and with D3 chose the arrangement, and but for magnetic metals and some other magnets set the film's thinning and inner displacements and each slab's far face, which DFT holds as they are. r²SCAN+rVV10 in our DFT code (PAW, 480 eV, dipole correction) relaxed up to 6 Å on each side of the interface, and the same atoms of each slab alone, for up to three pairs of endings. The values are those of the pair with the highest work of separation less the cost of its two cuts, which is the potential's less what the bare slabs gain in DFT. Band edges are those of the unstrained bulk crystals in HSE06, plus any spin–orbit shift, lined up by the atoms' potentials in each slab's middle, and followed to the interface along any field there. The spin–orbit shifts of ZnAs are from r²SCAN in VASP.", "check_against_measurements": {"summary": "The barriers were compared with published measurements on 249 pairs, whatever face was measured and with a pair's two barriers related by its measured gap, and were 0.45 eV off for electrons and 0.53 for holes (root mean square), with the largest misses on wide gaps. Their differences between two substrates under one metal beat predicting none, though for electrons only narrowly without the gaps of over 5 eV, but those between two metals on one substrate didn't: they were 0.44 eV off against 0.38, though 70% of those measured at 0.2 eV or more had the right sign. The works were compared with those of 62 pairs, mostly from liquid drops on ceramics or glass and then raised by 28% (the median by which the solid metals' calculated surface energies exceed their liquids' measured surface tensions), and were 0.76 J/m² too high on average, most of all on nitrides, SiC and diamond, and their differences were worse than predicting none (1.04 against 0.54 J/m²). The dipole is unchecked. Where two metals' barriers were calculated to differ by 0.65 eV or more, the measured difference was typically a third of that, so a ranking of metals is the calculation's, and may not hold in real contacts. The 25 electron barriers that were calculated at 0.6 eV or less, with 1.5 eV or more for holes, were 0.5 eV too low on average. About a fifth of the library was added after this comparison: most of its magnets, ordered alloys and semimetals, every crystal of over 24 atoms, and those with Pr, Nd or a noble gas. Eleven electron barriers with those metals, seven of them Cr's, were then 0.77 eV off, or 0.43 without Cr on BN, which was 2.2 eV too low. Three more were stopped unfinished.", "properties": {"electron barrier": {"bar": "missed, with an error in a change of substrate of 0.63 eV, against a bar of 0.40 and 1.31 for predicting no change", "least_change_taken_as_resolved": "0.65 eV"}, "hole barrier": {"bar": "missed, with an error in a change of substrate of 0.80 eV, against a bar of 0.40 and 1.71 for predicting no change", "least_change_taken_as_resolved": "0.8 eV"}}, "failed": {"a barrier's change between two metals on one substrate": "an error of 0.44 eV, against a bar of 0.40 and 0.38 for predicting no change", "work of separation": "an error in a change of 1.04 J/m², against a bar of 0.45 and 0.54 for predicting no change"}}, "known_limit": "Against measurements of liquid metals on crystals with a gap, this method's works of separation did worse than predicting no change. They are those of ideal, clean faces, and can be many times the measured ones, above all on diamond, SiC and nitrides.", "warnings": ["Nothing tests how far the two crystals would react in time, or whether this interface could be grown. Other faces, endings or oxygen contents can give very different values."], "caution": "Some of these results are doubtful; see the notes after them.", "substrate": {"formula": "ZnAs", "space_group": "Pbca", "lattice_lengths_A": [5.661, 7.215, 7.531], "face": "(010)", "cells_in_the_ending": 1, "outer_planes_before_relaxing": "Zn₂, As₂ at 0.3 Å, As₂ at 1.4 Å, Zn₂ at 1.7 Å", "on_the_relaxed_bare_face": "each element's outermost atom lies at a depth of 0.0 Å for As and 0.7 Å for Zn", "hse06_gap_eV": 0.91, "r2scan_rvv10_gap_without_spin_orbit_coupling_eV": 0.78, "spin_orbit_coupling_included": true, "bare_ionisation_energy_eV": 4.87, "bare_electron_affinity_eV": 3.96}, "film": {"formula": "Pt3Si", "space_group": "C2/m", "lattice_lengths_A": [7.682, 7.844, 5.382], "face": "(10-1)", "cells_in_the_ending": 1, "outer_planes_before_relaxing": "Si, Pt at 0.3 Å, Pt₄ at 1.1 Å, Pt at 1.9 Å", "on_the_relaxed_bare_face": "each element's outermost atom lies at a depth of 0.0 Å for Si and 0.4 Å for Pt", "note": "The lattice lengths are the unstrained crystal's, and the bare levels the strained film's.", "bare_work_function_eV": 5.16}, "fit": "1 cell of Pt₃Si(10-1) on 1 of ZnAs(010), with [101] along [100], in 42.6 Å² and 96 atoms; the film is strained by +0.8% and −4.0% in the plane and +1.9% along its normal", "values": {"electron_barrier_eV": 0.87, "hole_barrier_eV": 0.04, "work_of_separation_J_per_m2": 2.17, "shortest_distance_across_A": 2.32, "interface_dipole_eV": 0.33}, "standard_errors": {"electron_barrier_eV": 0.2, "hole_barrier_eV": 0.2, "interface_dipole_eV": 0.2}, "definitions": {"electron_barrier_eV": "The substrate's conduction edge less the Fermi level.", "hole_barrier_eV": "The Fermi level less the substrate's valence edge.", "work_of_separation_J_per_m2": "The energy to part the interface into two relaxed slabs, with the film still strained.", "shortest_distance_across_A": "The shortest distance between an atom of the substrate and one of the film.", "interface_dipole_eV": "How far joining raises the film's levels against the substrate's, from where a common vacuum level puts them.", "standard_errors": "Rough allowances for tied endings, a field in a slab, charge in r²SCAN's bands or a semimetal's gap on the k-mesh. They aren't statistical, and leave out the method's own error."}, "search": ["the learned potential PET-MAD, with D3's dispersion, relaxed 32 placings, and has a work of separation of 2.27 J/m² for this one", "ZnAs ends, before relaxing and in one cell of its face, in Zn₂, As₂ at 0.3 Å, As₂ at 1.4 Å, Zn₂ at 1.7 Å", "Pt₃Si ends, before relaxing and in one cell of its face, in Si, Pt at 0.3 Å, Pt₄ at 1.1 Å, Pt at 1.9 Å"], "other_endings": [], "bonding": "shortest distance across 2.32 Å (Si–As, the film's atom first); contacts within 1.17 times their covalent radii and 0.7 Å of both atoms' shortest: Si–As 2.3 per nm² at 2.32 Å, Pt–Zn 16.4 per nm² at 2.56–2.89 Å, Pt–As 7.0 per nm² at 2.57–2.76 Å", "structure": {"cell_A": [[5.661, 0.0, 0.0], [0.0, 7.531, 0.0], [0.0, 0.0, 51.2]], "symbols": "Zn Zn As As As As Zn Zn Zn Zn As As As As Zn Zn Zn Zn As As As As Zn Zn Zn Zn As As As As Zn Zn Zn Zn As As As As Zn Zn Zn Zn As As As As Zn Zn Zn Zn As As As As Zn Zn Si Pt Pt Pt Pt Pt Pt Si Si Pt Pt Pt Pt Pt Pt Si Si Pt Pt Pt Pt Pt Pt Si Si Pt Pt Pt Pt Pt Pt Si Si Pt Pt Pt Pt Pt Pt Si", "substrate_atoms": 56, "positions_from_the_learned_potential_A": [[0.41, 6.59, 7.52], [3.24, 4.71, 7.53], [2.03, 0.74, 6.84], [4.86, 3.02, 6.84], [3.62, 6.97, 8.18], [0.79, 4.32, 8.18], [5.6, 1.32, 8.47], [2.77, 2.43, 8.47], [2.65, 6.54, 10.41], [5.48, 4.75, 10.41], [0.79, 0.77, 10.71], [3.62, 3.0, 10.72], [4.88, 6.77, 11.76], [2.05, 4.53, 11.76], [3.05, 1.0, 12.06], [0.22, 2.76, 12.06], [0.22, 6.53, 14.0], [3.05, 4.77, 14.0], [2.05, 0.76, 14.3], [4.88, 3.0, 14.3], [3.61, 6.77, 15.37], [0.78, 4.53, 15.37], [5.44, 1.0, 15.67], [2.61, 2.76, 15.67], [2.61, 6.53, 17.6], [5.44, 4.77, 17.6], [0.78, 0.76, 17.9], [3.61, 3.0, 17.9], [4.88, 6.77, 18.97], [2.05, 4.53, 18.97], [3.05, 1.0, 19.27], [0.22, 2.76, 19.27], [0.22, 6.53, 21.21], [3.05, 4.77, 21.21], [2.05, 0.76, 21.51], [4.88, 3.0, 21.51], [3.61, 6.77, 22.58], [0.78, 4.53, 22.58], [5.44, 1.0, 22.88], [2.61, 2.76, 22.88], [2.61, 6.53, 24.82], [5.44, 4.77, 24.82], [0.78, 0.76, 25.12], [3.61, 3.0, 25.12], [4.85, 6.79, 26.16], [2.04, 4.53, 26.15], [3.06, 1.02, 26.54], [0.21, 2.75, 26.46], [0.09, 6.82, 28.44], [3.08, 4.65, 28.34], [1.98, 0.76, 28.79], [4.8, 2.81, 28.66], [3.66, 6.66, 29.76], [0.67, 4.55, 29.33], [5.26, 1.28, 30.72], [2.46, 3.0, 30.19], [2.33, 4.53, 44.36], [5.16, 0.76, 43.92], [3.89, 3.11, 43.3], [3.89, 5.94, 43.3], [1.05, 6.2, 43.37], [1.05, 2.85, 43.38], [2.64, 0.76, 42.46], [5.47, 4.52, 42.19], [4.98, 0.76, 41.72], [2.23, 4.53, 41.4], [0.98, 6.92, 40.6], [0.98, 2.13, 40.6], [3.79, 2.47, 40.53], [3.79, 6.58, 40.53], [5.44, 4.53, 39.83], [2.55, 0.76, 39.37], [2.2, 4.52, 39.07], [5.03, 0.76, 38.66], [3.78, 3.15, 37.85], [3.78, 5.9, 37.85], [0.95, 6.2, 37.85], [0.95, 2.84, 37.85], [2.54, 0.76, 37.04], [5.36, 4.52, 36.63], [4.92, 0.74, 36.32], [2.12, 4.53, 35.87], [0.88, 6.94, 35.18], [0.9, 2.12, 35.19], [3.73, 2.47, 35.14], [3.7, 6.58, 35.07], [5.39, 4.53, 34.28], [2.47, 0.8, 33.81], [2.22, 4.58, 33.5], [4.86, 0.77, 33.25], [3.83, 3.17, 32.36], [3.8, 5.94, 32.23], [1.0, 6.37, 32.48], [1.02, 2.69, 32.49], [2.56, 0.75, 31.36], [5.59, 4.54, 31.53]], "relaxed_positions_A": [[0.41, 6.59, 7.52], [3.24, 4.71, 7.53], [2.03, 0.74, 6.84], [4.86, 3.02, 6.84], [3.62, 6.97, 8.18], [0.79, 4.32, 8.18], [5.6, 1.32, 8.47], [2.77, 2.43, 8.47], [2.65, 6.54, 10.41], [5.48, 4.75, 10.41], [0.79, 0.77, 10.71], [3.62, 3.0, 10.72], [4.88, 6.77, 11.76], [2.05, 4.53, 11.76], [3.05, 1.0, 12.06], [0.22, 2.76, 12.06], [0.22, 6.53, 14.0], [3.05, 4.77, 14.0], [2.05, 0.76, 14.3], [4.88, 3.0, 14.3], [3.61, 6.77, 15.37], [0.78, 4.53, 15.37], [5.44, 1.0, 15.67], [2.61, 2.76, 15.67], [2.61, 6.53, 17.6], [5.44, 4.77, 17.6], [0.78, 0.76, 17.9], [3.61, 3.0, 17.9], [4.88, 6.77, 18.97], [2.05, 4.53, 18.97], [3.05, 1.0, 19.27], [0.22, 2.76, 19.27], [0.22, 6.53, 21.21], [3.05, 4.77, 21.21], [2.05, 0.76, 21.51], [4.88, 3.0, 21.51], [3.61, 6.77, 22.58], [0.78, 4.53, 22.58], [5.44, 1.0, 22.88], [2.61, 2.76, 22.88], [2.61, 6.53, 24.82], [5.44, 4.77, 24.82], [0.78, 0.76, 25.12], [3.61, 3.0, 25.12], [4.85, 6.79, 26.18], [2.05, 4.53, 26.16], [3.06, 1.02, 26.52], [0.21, 2.75, 26.46], [0.06, 6.89, 28.49], [3.07, 4.65, 28.39], [1.99, 0.8, 28.78], [4.78, 2.82, 28.68], [3.61, 6.7, 29.8], [0.65, 4.58, 29.3], [5.21, 1.25, 30.74], [2.41, 2.95, 30.24], [2.39, 4.52, 44.4], [5.22, 0.75, 43.96], [3.95, 3.1, 43.34], [3.95, 5.94, 43.34], [1.11, 6.19, 43.41], [1.11, 2.84, 43.42], [2.7, 0.75, 42.5], [5.53, 4.51, 42.23], [5.04, 0.75, 41.76], [2.28, 4.52, 41.44], [1.04, 6.91, 40.64], [1.04, 2.13, 40.64], [3.85, 2.46, 40.57], [3.85, 6.58, 40.57], [5.5, 4.52, 39.87], [2.61, 0.75, 39.41], [2.26, 4.52, 39.11], [5.09, 0.75, 38.7], [3.84, 3.14, 37.89], [3.84, 5.89, 37.89], [1.01, 6.19, 37.89], [1.01, 2.84, 37.89], [2.6, 0.75, 37.08], [5.42, 4.51, 36.67], [4.98, 0.73, 36.36], [2.17, 4.52, 35.91], [0.93, 6.92, 35.21], [0.95, 2.12, 35.22], [3.77, 2.46, 35.18], [3.74, 6.57, 35.12], [5.39, 4.52, 34.32], [2.51, 0.79, 33.89], [2.22, 4.56, 33.54], [4.89, 0.75, 33.28], [3.81, 3.15, 32.39], [3.8, 5.94, 32.28], [0.97, 6.31, 32.52], [0.98, 2.72, 32.52], [2.47, 0.73, 31.5], [5.55, 4.54, 31.5]], "largest_force_eV_per_A": 0.046}, "notes_on_the_results": {"warnings": ["The Fermi level has reached r²SCAN's own valence band, whose carriers hold it back, so the barriers are less sure. The edges are read just behind the relaxed atoms.", "The comparison with measurements had no search of the whole zone, and took every spin–orbit shift from r²SCAN, so it doesn't test how the edges of ZnAs are found here."]}, "run_times": ["structure search with the learned potential PET-MAD and D3 (96 atoms): 222 s on 16 vCPUs (AMD EPYC).", "r²SCAN+rVV10 potentials and edges of a bulk crystal in our DFT code (16 atoms): 7 s on 16 vCPUs (AMD EPYC).", "HSE06 band edges of a bulk crystal in our DFT code (16 atoms): 13 s on 16 vCPUs (AMD EPYC).", "r²SCAN+rVV10 relaxation of a slab in our DFT code, 3 runs (40 to 96 atoms): 37 to 204 s each on 16 vCPUs (AMD EPYC).", "r²SCAN+rVV10 single point of a slab in our DFT code, 3 runs (40 to 96 atoms): 51 to 282 s each on 16 vCPUs (AMD EPYC, Intel Xeon).", "HSE06 band edges of ZnAs, at listed points and over the zone, in our DFT code (16 atoms): 15 s on 16 vCPUs (AMD EPYC)."]}